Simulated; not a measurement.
{"material": "P-6m2 TaN(11-20) on Pnma Ca₂GeO₄(010)", "family": "metals on semiconductors and insulators", "design": {"substrate": "Ca2GeO4", "film": "TaN P-6m2", "fit": 1}, "method": "One abrupt interface between two stoichiometric slabs in vacuum, at 0 K, with the film strained to the substrate. Indices are on the axes of each space group's standard setting. Each crystal was relaxed beforehand in r²SCAN+rVV10 in VASP. The learned potential PET-MAD ranked its faces and endings, and with D3 chose the arrangement, and but for magnetic metals and some other magnets set the film's thinning and inner displacements and each slab's far face, which DFT holds as they are. r²SCAN+rVV10 in our DFT code (PAW, 480 eV, dipole correction) relaxed up to 6 Å on each side of the interface, and the same atoms of each slab alone, for up to three pairs of endings. The values are those of the pair with the highest work of separation less the cost of its two cuts, which is the potential's less what the bare slabs gain in DFT. Band edges are those of the unstrained bulk crystals in HSE06, plus any spin–orbit shift from r²SCAN in VASP, lined up by the atoms' potentials in each slab's middle, and followed to the interface along any field there.", "check_against_measurements": {"summary": "The barriers were compared with published measurements on 249 pairs, whatever face was measured and with a pair's two barriers related by its measured gap, and were 0.45 eV off for electrons and 0.53 for holes (root mean square), with the largest misses on wide gaps. Their differences between two substrates under one metal beat predicting none, though for electrons only narrowly without the gaps of over 5 eV, but those between two metals on one substrate didn't: they were 0.44 eV off against 0.38, though 70% of those measured at 0.2 eV or more had the right sign. The works were compared with those of 62 pairs, mostly from liquid drops on ceramics or glass and then raised by 28% (the median by which the solid metals' calculated surface energies exceed their liquids' measured surface tensions), and were 0.76 J/m² too high on average, most of all on nitrides, SiC and diamond, and their differences were worse than predicting none (1.04 against 0.54 J/m²). The dipole is unchecked. Where two metals' barriers were calculated to differ by 0.65 eV or more, the measured difference was typically a third of that, so a ranking of metals is the calculation's, and may not hold in real contacts. The 25 electron barriers that were calculated at 0.6 eV or less, with 1.5 eV or more for holes, were 0.5 eV too low on average. About a fifth of the library was added after this comparison: most of its magnets, ordered alloys and semimetals, every crystal of over 24 atoms, and those with Pr, Nd or a noble gas. Eleven electron barriers with those metals, seven of them Cr's, were then 0.77 eV off, or 0.43 without Cr on BN, which was 2.2 eV too low. Three more were stopped unfinished.", "properties": {"electron barrier": {"bar": "missed, with an error in a change of substrate of 0.63 eV, against a bar of 0.40 and 1.31 for predicting no change", "least_change_taken_as_resolved": "0.65 eV"}, "hole barrier": {"bar": "missed, with an error in a change of substrate of 0.80 eV, against a bar of 0.40 and 1.71 for predicting no change", "least_change_taken_as_resolved": "0.8 eV"}}, "failed": {"a barrier's change between two metals on one substrate": "an error of 0.44 eV, against a bar of 0.40 and 0.38 for predicting no change", "work of separation": "an error in a change of 1.04 J/m², against a bar of 0.45 and 0.54 for predicting no change"}}, "known_limit": "Against measurements of liquid metals on crystals with a gap, this method's works of separation did worse than predicting no change. They are those of ideal, clean faces, and can be many times the measured ones, above all on diamond, SiC and nitrides.", "warnings": ["Only those faces of Ca₂GeO₄ that have small cells were tried, so it may have one of lower energy.", "Nothing tests how far the two crystals would react in time, or whether this interface could be grown. Other faces, endings or oxygen contents can give very different values."], "caution": "Some of these results are doubtful; see the notes after them.", "substrate": {"formula": "Ca2GeO4", "space_group": "Pnma", "lattice_lengths_A": [11.354, 6.769, 5.237], "face": "(010)", "cells_in_the_ending": 1, "outer_planes_before_relaxing": "CaO₂, Ca₂Ge₂O₄ at 1.7 Å (the cut goes through a plane of Ca₂O₄, and leaves it partly filled, with CaO₂)", "on_the_relaxed_bare_face": "each element's outermost atom lies at a depth of 0.0 Å for O, 0.0 Å for Ca and 1.4 Å for Ge", "hse06_gap_eV": 5.45, "r2scan_rvv10_gap_without_spin_orbit_coupling_eV": 4.23, "spin_orbit_coupling_included": true, "bare_ionisation_energy_eV": 6.72, "bare_electron_affinity_eV": 1.27}, "film": {"formula": "TaN", "space_group": "P-6m2", "lattice_lengths_A": [2.931, 2.931, 2.881], "face": "(11-20)", "cells_in_the_ending": 1, "outer_planes_before_relaxing": "TaN, TaN at 1.5 Å, TaN at 2.9 Å", "on_the_relaxed_bare_face": "each element's outermost atom lies at a depth of 0.0 Å for Ta and 0.1 Å for N", "note": "The lattice lengths are the unstrained crystal's, and the bare levels the strained film's.", "bare_work_function_eV": 4.85}, "fit": "4 cells of TaN(11-20) on 1 of Ca₂GeO₄(010), with [1-100] along [001], in 59.5 Å² and 148 atoms; the film is strained by +3.2% and −1.5% in the plane and −0.4% along its normal", "values": {"electron_barrier_eV": 0.94, "hole_barrier_eV": 4.51, "work_of_separation_J_per_m2": 2.01, "shortest_distance_across_A": 2.03, "interface_dipole_eV": 2.64}, "standard_errors": {}, "definitions": {"electron_barrier_eV": "The substrate's conduction edge less the Fermi level.", "hole_barrier_eV": "The Fermi level less the substrate's valence edge.", "work_of_separation_J_per_m2": "The energy to part the interface into two relaxed slabs, with the film still strained.", "shortest_distance_across_A": "The shortest distance between an atom of the substrate and one of the film.", "interface_dipole_eV": "How far joining raises the film's levels against the substrate's, from where a common vacuum level puts them."}, "search": ["the learned potential PET-MAD, with D3's dispersion, relaxed 32 placings, and has a work of separation of 2.13 J/m² for this one", "Ca₂GeO₄ ends, before relaxing and in one cell of its face, in CaO₂, Ca₂Ge₂O₄ at 1.7 Å (the cut goes through a plane of Ca₂O₄, and leaves it partly filled, with CaO₂)", "TaN ends, before relaxing and in one cell of its face, in TaN, TaN at 1.5 Å, TaN at 2.9 Å"], "other_endings": [], "bonding": "shortest distance across 2.03 Å (Ta–O, the film's atom first); contacts within 1.17 times their covalent radii and 0.7 Å of both atoms' shortest: Ta–O 6.7 per nm² at 2.03–2.17 Å, N–Ca 5.0 per nm² at 2.38–2.82 Å, Ta–Ge 1.7 per nm² at 3.01 Å", "structure": {"cell_A": [[5.237, 0.0, 0.0], [0.0, 11.354, 0.0], [0.0, 0.0, 44.8]], "symbols": "Ca O O Ca Ca Ge Ge O O O O O O Ca Ca O O Ca Ca Ge Ge O O O O O O Ca Ca O O Ca Ca Ge Ge O O O O O O Ca Ca O O Ca Ca Ge Ge O O O O O O Ca Ca O O Ca Ca Ge Ge O O O O O O Ca Ca O O Ca Ca Ge Ge O O O O O O Ca Ta N Ta N Ta N Ta N Ta N Ta N Ta N Ta N Ta N Ta N Ta N Ta N Ta N Ta N Ta N Ta N Ta N Ta N Ta N Ta N Ta N Ta N Ta N Ta N Ta N Ta N Ta N Ta N Ta N Ta N Ta N Ta N", "substrate_atoms": 84, "positions_from_the_learned_potential_A": [[4.99, 0.56, 6.87], [4.71, 2.89, 7.29], [3.81, 9.83, 6.83], [2.7, 2.63, 8.64], [5.11, 8.16, 8.25], [5.04, 4.38, 8.24], [2.89, 10.29, 8.24], [3.56, 0.56, 8.51], [4.4, 6.03, 8.03], [1.52, 4.49, 8.41], [1.13, 10.41, 8.13], [3.62, 9.38, 9.58], [4.14, 3.94, 9.76], [2.71, 5.81, 9.73], [5.2, 11.23, 10.03], [1.4, 1.78, 10.29], [1.08, 7.64, 10.2], [2.65, 8.81, 11.67], [5.23, 3.23, 11.63], [0.38, 6.78, 11.6], [2.24, 1.06, 11.66], [1.51, 10.79, 11.67], [1.18, 5.2, 11.57], [3.87, 6.77, 11.61], [3.98, 1.03, 11.63], [1.13, 7.54, 13.03], [1.49, 1.86, 13.03], [0.0, 0.0, 13.32], [2.62, 5.68, 13.32], [4.11, 3.81, 13.61], [3.75, 9.49, 13.61], [2.58, 2.51, 15.01], [0.04, 8.18, 15.01], [4.88, 4.58, 15.01], [2.98, 10.26, 15.01], [3.73, 0.53, 15.01], [4.13, 6.2, 15.01], [1.39, 4.62, 15.01], [1.23, 10.3, 15.01], [3.75, 9.49, 16.41], [4.11, 3.81, 16.41], [2.62, 5.68, 16.7], [0.0, 0.0, 16.7], [1.49, 1.86, 17.0], [1.13, 7.54, 17.0], [2.66, 8.85, 18.4], [5.2, 3.17, 18.4], [0.36, 6.77, 18.4], [2.26, 1.09, 18.4], [1.51, 10.83, 18.4], [1.11, 5.15, 18.4], [3.85, 6.73, 18.4], [4.0, 1.05, 18.4], [1.13, 7.54, 19.8], [1.49, 1.86, 19.8], [0.0, 0.0, 20.09], [2.62, 5.68, 20.09], [4.11, 3.81, 20.38], [3.75, 9.49, 20.38], [2.66, 2.44, 21.7], [0.06, 8.24, 21.63], [4.88, 4.66, 21.72], [3.04, 10.25, 21.84], [3.85, 0.49, 21.86], [4.15, 6.27, 21.59], [1.37, 4.54, 21.92], [1.29, 10.3, 21.83], [3.74, 9.51, 23.31], [4.04, 4.06, 23.19], [2.71, 6.04, 23.26], [0.13, 11.22, 23.62], [1.67, 1.61, 23.7], [0.88, 7.18, 23.43], [3.2, 9.13, 25.82], [0.34, 3.23, 24.54], [0.25, 6.99, 25.03], [2.59, 1.35, 25.2], [1.87, 11.24, 25.96], [0.85, 5.44, 25.73], [3.73, 6.87, 25.09], [4.28, 1.38, 24.92], [0.8, 8.44, 25.88], [2.0, 2.78, 26.13], [3.24, 4.89, 26.25], [3.45, 11.21, 37.97], [1.95, 1.28, 37.93], [0.98, 11.21, 36.66], [4.48, 1.27, 36.65], [3.59, 11.21, 35.15], [1.84, 1.27, 35.13], [0.97, 11.21, 33.7], [4.48, 1.27, 33.7], [3.59, 11.21, 32.23], [1.86, 1.27, 32.24], [0.98, 11.21, 30.78], [4.47, 1.27, 30.81], [3.62, 11.22, 29.28], [1.85, 1.26, 29.29], [0.9, 11.21, 27.84], [4.61, 1.28, 28.02], [3.45, 2.7, 37.97], [1.95, 4.11, 37.93], [0.98, 2.7, 36.66], [4.48, 4.11, 36.65], [3.59, 2.69, 35.15], [1.84, 4.11, 35.13], [0.97, 2.7, 33.7], [4.48, 4.11, 33.7], [3.59, 2.69, 32.24], [1.86, 4.11, 32.25], [0.98, 2.69, 30.8], [4.46, 4.11, 30.81], [3.62, 2.68, 29.31], [1.8, 4.12, 29.34], [0.9, 2.69, 27.93], [4.55, 4.07, 27.98], [3.45, 5.53, 37.97], [1.95, 6.95, 37.93], [0.98, 5.54, 36.66], [4.48, 6.95, 36.65], [3.59, 5.53, 35.15], [1.84, 6.95, 35.13], [0.97, 5.53, 33.7], [4.48, 6.95, 33.7], [3.58, 5.53, 32.24], [1.85, 6.96, 32.25], [0.95, 5.53, 30.83], [4.44, 6.96, 30.8], [3.57, 5.53, 29.3], [1.77, 6.95, 29.34], [0.85, 5.54, 27.98], [4.52, 6.93, 27.97], [3.45, 8.37, 37.97], [1.95, 9.79, 37.93], [0.98, 8.37, 36.66], [4.48, 9.79, 36.65], [3.59, 8.37, 35.15], [1.84, 9.79, 35.13], [0.97, 8.37, 33.7], [4.48, 9.79, 33.7], [3.58, 8.38, 32.22], [1.85, 9.8, 32.24], [0.95, 8.37, 30.81], [4.45, 9.79, 30.78], [3.56, 8.38, 29.22], [1.79, 9.8, 29.3], [0.83, 8.36, 27.94], [4.53, 9.84, 27.92]], "relaxed_positions_A": [[4.99, 0.56, 6.87], [4.71, 2.89, 7.29], [3.81, 9.83, 6.83], [2.7, 2.63, 8.64], [5.11, 8.16, 8.25], [5.04, 4.38, 8.24], [2.89, 10.29, 8.24], [3.56, 0.56, 8.51], [4.4, 6.03, 8.03], [1.52, 4.49, 8.41], [1.13, 10.41, 8.13], [3.62, 9.38, 9.58], [4.14, 3.94, 9.76], [2.71, 5.81, 9.73], [5.2, 11.23, 10.03], [1.4, 1.78, 10.29], [1.08, 7.64, 10.2], [2.65, 8.81, 11.67], [5.23, 3.23, 11.63], [0.38, 6.78, 11.6], [2.24, 1.06, 11.66], [1.51, 10.79, 11.67], [1.18, 5.2, 11.57], [3.87, 6.77, 11.61], [3.98, 1.03, 11.63], [1.13, 7.54, 13.03], [1.49, 1.86, 13.03], [0.0, 0.0, 13.32], [2.62, 5.68, 13.32], [4.11, 3.81, 13.61], [3.75, 9.49, 13.61], [2.58, 2.51, 15.01], [0.04, 8.18, 15.01], [4.88, 4.58, 15.01], [2.98, 10.26, 15.01], [3.73, 0.53, 15.01], [4.13, 6.2, 15.01], [1.39, 4.62, 15.01], [1.23, 10.3, 15.01], [3.75, 9.49, 16.41], [4.11, 3.81, 16.41], [2.62, 5.68, 16.7], [0.0, 0.0, 16.7], [1.49, 1.86, 17.0], [1.13, 7.54, 17.0], [2.66, 8.85, 18.4], [5.2, 3.17, 18.4], [0.36, 6.77, 18.4], [2.26, 1.09, 18.4], [1.51, 10.83, 18.4], [1.11, 5.15, 18.4], [3.85, 6.73, 18.4], [4.0, 1.05, 18.4], [1.13, 7.54, 19.8], [1.49, 1.86, 19.8], [0.0, 0.0, 20.09], [2.62, 5.68, 20.09], [4.11, 3.81, 20.38], [3.75, 9.49, 20.38], [2.68, 2.44, 21.72], [0.1, 8.28, 21.78], [4.86, 4.67, 21.72], [3.07, 10.33, 21.82], [3.87, 0.54, 21.77], [4.21, 6.31, 21.6], [1.36, 4.58, 21.81], [1.31, 10.32, 21.84], [3.79, 9.57, 23.26], [3.99, 4.0, 23.12], [2.63, 6.1, 23.22], [0.36, 10.99, 23.91], [1.85, 1.51, 23.71], [1.25, 7.8, 23.85], [2.95, 8.94, 25.39], [0.44, 3.15, 24.33], [0.49, 6.86, 25.2], [2.74, 1.37, 25.26], [1.98, 11.34, 26.02], [1.16, 5.23, 24.75], [3.97, 6.8, 24.86], [4.44, 1.34, 24.96], [0.56, 9.44, 26.05], [2.0, 2.75, 26.12], [3.03, 4.9, 25.99], [3.06, 11.06, 37.75], [1.56, 1.12, 37.7], [0.6, 11.06, 36.43], [4.09, 1.12, 36.43], [3.2, 11.05, 34.93], [1.45, 1.12, 34.91], [0.58, 11.06, 33.48], [4.09, 1.12, 33.48], [3.2, 11.05, 32.01], [1.47, 1.11, 32.02], [0.6, 11.06, 30.53], [4.09, 1.11, 30.56], [3.25, 11.07, 29.09], [1.53, 1.11, 29.03], [0.47, 10.97, 27.54], [4.26, 1.13, 27.8], [3.06, 2.54, 37.75], [1.56, 3.96, 37.7], [0.6, 2.54, 36.43], [4.09, 3.96, 36.43], [3.2, 2.54, 34.93], [1.45, 3.96, 34.91], [0.58, 2.54, 33.48], [4.09, 3.96, 33.48], [3.21, 2.54, 32.02], [1.47, 3.95, 32.03], [0.61, 2.53, 30.57], [4.07, 3.95, 30.58], [3.26, 2.52, 29.1], [1.48, 3.93, 29.13], [0.56, 2.58, 27.71], [4.23, 3.95, 27.81], [3.06, 5.38, 37.75], [1.56, 6.8, 37.7], [0.6, 5.38, 36.43], [4.09, 6.8, 36.43], [3.2, 5.38, 34.93], [1.45, 6.8, 34.91], [0.58, 5.38, 33.48], [4.09, 6.8, 33.48], [3.2, 5.38, 32.03], [1.46, 6.81, 32.03], [0.58, 5.38, 30.6], [4.05, 6.81, 30.58], [3.17, 5.37, 29.11], [1.44, 6.81, 29.12], [0.45, 5.4, 27.83], [4.09, 6.8, 27.78], [3.06, 8.22, 37.75], [1.56, 9.64, 37.7], [0.6, 8.22, 36.43], [4.09, 9.63, 36.43], [3.2, 8.22, 34.93], [1.45, 9.63, 34.91], [0.58, 8.22, 33.48], [4.09, 9.63, 33.48], [3.19, 8.22, 32.01], [1.46, 9.64, 32.01], [0.56, 8.22, 30.56], [4.06, 9.65, 30.56], [3.16, 8.22, 29.05], [1.44, 9.67, 29.03], [0.41, 8.21, 27.66], [4.07, 9.66, 27.8]], "largest_force_eV_per_A": 0.055}, "notes_on_the_results": {"warnings": ["Ca₂GeO₄'s bare levels, and so the dipole, are those of its partly filled plane, and may be far from a real surface's. So may the line-up, where the crystals hardly bond.", "The joined cell has rearranged, moving an atom of O in Ca₂GeO₄ by 2.1 Å, and another search could end elsewhere.", "The crystals have begun to react or mix, and the values include that. These atoms have lost at least half of their shortest bonds to their own crystal, and are bonded to the other: 1 O of Ca₂GeO₄ (from Ge to Ta)."]}, "run_times": ["structure search with the learned potential PET-MAD and D3 (148 atoms): 382 s on 16 vCPUs (AMD EPYC).", "r²SCAN+rVV10 potentials and edges of a bulk crystal in our DFT code (28 atoms): 8 s on 16 vCPUs (AMD EPYC).", "HSE06 band edges of a bulk crystal in our DFT code (28 atoms): 22 s on 60 vCPUs (AMD EPYC).", "r²SCAN+rVV10 relaxation of a slab in our DFT code, 3 runs (64 to 148 atoms): 79 to 1,173 s each on 16 vCPUs (AMD EPYC, Intel Xeon).", "r²SCAN+rVV10 single point of a slab in our DFT code, 3 runs (64 to 148 atoms): 44 to 489 s each on 16 vCPUs (AMD EPYC, Intel Xeon)."]}